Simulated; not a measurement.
{"formula": "La5Ge3S", "space_group": "P6_3/mcm", "property": "Bader charges", "method": {"name": "r²SCAN, with Bader's analysis of the density", "program": "our DFT code", "known_error": "In our tests on over 100 crystals, our DFT code's and VASP's mean charges of an element differed by 0.01 e in the median, and by about 0.3 e at most, in perchlorates, where our DFT code's match a calculation with all the electrons."}, "notes": ["Sites are numbered by element in the order of the structure's list, and are given only where an element's atoms differ by 0.05 e or more.", "A Bader charge is not an oxidation state: in a salt it's usually smaller, and in an alloy it also counts how the atoms share the space.", "Our own script averages the atoms' charges, and gives any maximum of the density on a bond between two like atoms of a non-metal or metalloid to those atoms.", "Electrons between the atoms, as in an electride, count as an atom's unless the density has a maximum there."], "caution": "The crystal's structure or ground state is in some doubt; see the notes after the results.", "values": {"mean_charges_e": {"La": 1.41, "Ge": -1.88, "S": -1.39}, "charges_of_unlike_sites_e": {"La1": 1.27, "La2": 1.5}, "mean_basin_volumes_Å3": {"La": 24.6, "Ge": 36.3, "S": 24.5}}, "structure": {"cell": {"a": 9.146, "c": 7.073}, "sites": [["La", "4d", "1/3", "2/3", 0], ["La", "6g", 0.2523, 0, 0.25], ["Ge", "6g", 0.605, 0, 0.25], ["S", "2b", 0, 0, 0]], "relaxed_in": "r²SCAN", "starting_structure": "a guess, made by putting other elements into another crystal's structure, and relaxing or resizing it with learned potentials"}, "ground_state": {"method": "r²SCAN", "program": "our DFT code", "energy_above_hull_meV_per_atom": 56, "magnetic_order": "ferromagnetic"}, "notes_on_the_results": {"notes": ["The remaining notes are on the crystal's structure and ground state.", "DFT often gives a metal weak moments that the real one lacks, so this one's may not be real."]}, "run_times": {"this_property": ["Our DFT code, r²SCAN single point with Bader charges (18 atoms, 252 k-points, spin-polarised): 52 s on 16 vCPUs (Intel Xeon)."]}}